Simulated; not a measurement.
{"formula": "Ba3HfIr2O9", "space_group": "P6_3/mmc", "property": "orbital make-up of the electronic states", "method": {"name": "r²SCAN, with Löwdin's projections of the states", "program": "our DFT code", "known_error": "In our tests on 61 crystals, our DFT code and VASP agreed within 0.05 eV on a centre and 1 point on a share nine times in ten, but another choice of orbitals often changes a share by 10 to 60% of itself, and typically moves a centre by 0.1 eV, or by 0.3 for an early metal's d and 0.7 for a metal's p."}, "notes": ["Our DFT code projects the states on free atoms' orbitals, made orthogonal by Löwdin's method, and our own script averages over energy, so counts and shares are approximate.", "A shell's centre is the mean energy of the middle 80% of its filled states, over all its element's atoms, and its marks are the means around their 10% and 90% points. Its count includes its share of the bonds, so a formally empty shell has one too.", "What a shell has below the lowest energy that is counted, as in the 2s bands of N, O and F, is left out, so its count can be short.", "Energies are from the Fermi level, and states are counted down to −12 eV, or −17 for Ba 5p. A shell may have gaps between its marks, so its centre is a mean and needn't be a level. Weight in a distant band can pull a mark far out, and the centre too.", "Densities of states are of both spins, and are converged to about 5%, except beside narrow peaks and in dips. Those at the Fermi level are averaged over about 0.1 eV, so beside a steep edge they take in its tail.", "The rest of the states lies in shells that aren't named, such as most elements' outer s, or in no orbital, as between the atoms. Most metals' empty p shells aren't projected on, so their neighbours' counts and shares take in part of that weight.", "The empty d shell of Ba is projected on for the shares, and not for the counts.", "The d shell of Ba is wide enough to take in part of the neighbours' states, so its weight at the Fermi level can be too high.", "These states are calculated without spin–orbit coupling, which would split Ba 5p, Hf 5d and Ir 5d.", "The remaining notes are on the crystal's structure and ground state.", "The ground state's band edges weren't searched for again with spin–orbit coupling, so its gap with that may be too wide. The ground state's two gaps alone don't show whether spin–orbit coupling has inverted the bands."], "caution": "The crystal's structure or ground state is in some doubt; see the notes after the results.", "structure": {"cell": {"a": 5.799, "c": 14.275}, "sites": [["Ba", "2b", 0, 0, 0.25], ["Ba", "4f", "1/3", "2/3", 0.0935], ["Hf", "2a", 0, 0, 0], ["Ir", "4f", "1/3", "2/3", 0.6638], ["O", "6h", 0.506, 0.012, 0.25], ["O", "12k", 0.1695, 0.339, 0.5825]], "relaxed_in": "r²SCAN", "starting_structure": "a guess, made by putting other elements into another crystal's structure, and relaxing or resizing it with learned potentials"}, "values": {"filled_shells": {"Ba 5p": {"electrons_per_atom": 5.9, "centre_eV": -12.17, "lower_mark_eV": -12.5, "upper_mark_eV": -10.8}, "Hf 5d": {"electrons_per_atom": 1.8, "centre_eV": -4.59, "lower_mark_eV": -6.8, "upper_mark_eV": -2.1}, "Ir 5d": {"electrons_per_atom": 6.6, "centre_eV": -4.09, "lower_mark_eV": -7.1, "upper_mark_eV": -0.5}, "O 2p": {"electrons_per_atom": 5.0, "centre_eV": -3.95, "lower_mark_eV": -6.6, "upper_mark_eV": -1.7}}, "states_at_the_fermi_level_per_eV_per_atom": 0.052, "mean_states_per_eV_per_atom_in_ranges_from_the_fermi_level": {"−1.5 to 0 eV": 0.36, "−0.3 to 0 eV": 0.31, "0 to 0.3 eV": 0.077, "0 to 1.5 eV": 0.089}, "shares_at_the_fermi_level_percent": {"Ir 5d": 51, "O 2p": 44, "Hf 5d": 2, "Ba 5d": 1, "the rest": 2}, "states_at_the_fermi_level_per_eV_per_atom_of_its_element": {"Ba 5d": 0.004, "Hf 5d": 0.012, "Ir 5d": 0.2, "O 2p": 0.038}}, "ground_state": {"method": "r²SCAN", "program": "our DFT code", "energy_above_hull_meV_per_atom": 0, "magnetic_order": "none"}, "notes_on_the_results": {"notes": ["Within 1.5 eV of the Fermi level the density of states, per eV and atom and averaged over about 0.1 eV, is highest (0.69) at −0.55 eV. It stays above half of that from −1.08 to −0.18 eV. Within 1.5 eV of the Fermi level it is lowest (0.000) at the upper end of that range.", "The remaining notes are on the crystal's structure and ground state.", "The ground state's bands, in r²SCAN, touch or overlap only slightly, and that functional can close a real gap."]}, "run_times": {"this_property": ["Our DFT code, r²SCAN single point with density of states, 2 runs (30 atoms, 147 k-points, 845-point k-mesh for the density of states): 43 to 48 s each on 16 vCPUs (AMD EPYC).", "Of these, the runs added for the analysis of the shells (methods run: r²SCAN) used 11 vCPU-minutes.", "Of these, the runs added for the analysis of the Fermi level (methods run: r²SCAN) used 13 vCPU-minutes.", "A calculation may also rest on runs that weren't added for it."]}}